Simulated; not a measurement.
{"reaction": "Ni(tmeda)Cl2 + HCOOH → Ni(tmeda)(HCOO)Cl + HCl", "what": "Protolysis in the gas: the HCOO of HCOOH takes the place of Cl on Ni, and that leaves with its H.", "abbreviations": {"tmeda": "tetramethylethylenediamine, C6H16N2", "HCOO": "formate"}, "about": "One reaction of two uncharged molecules in the gas. The first is a precursor for atomic layer or chemical vapour deposition, a fragment of one or the product of its earlier exchanges, and the other a co-reactant, etchant, by-product or radical that it may meet. Such reactions run where doses overlap, and are only analogues of those on a surface. The reaction was listed by rule, so the same pair may react faster in another way, and its molecules may never have been made. Each is taken as a monomer, though some, such as BH3 and many of Al's, dimerise. Formulas show which atoms are joined, and no multiple bonds.", "method": {"program": "PySCF 2.15.1, in Gaussian basis sets with density fitting. Elements beyond Kr have scalar-relativistic core potentials, and lighter ones no relativity.", "search": "The learned potential OrbMol-v2 searched each molecule's shapes, conformers and spins. It sought the path from random guesses with the bonds half made, and by drawing the free molecules together, and followed each saddle down on both sides. Isomers of one complex are taken to interconvert freely.", "structures": "The lowest few forms of each molecule and the lowest path's saddles were relaxed in ωB97X-D3(BJ), in def2-TZVP with def2-SVP on C and H. So were that path's intermediates, and the reactants' complex and the deepest one where the potential binds them by over 34 kJ/mol, in one whole spin. That functional also gave the harmonic vibrations (by finite differences), the dipoles, the Mayer bond orders and the Hirshfeld charges, whose free atoms are spherical, spin-restricted Hartree–Fock ones. A structure that is marked as repeated is ωB97X-V's instead, as are its vibrations.", "energies": "Single points on those structures in def2-TZVPD, with no counterpoise correction. ωB97M-V is the main method, and each molecule has the spin that is lowest in it. Open shells are unrestricted, and so is a singlet saddle, pair's complex or molecule with a partly filled d shell, where ωB97X-D3(BJ) finds that lower. Those states were tested for stability only in that functional, from which the others start. The d⁰ molecules of Cr, Ru and Os were tested too, unless a doubt says otherwise, but are taken as open shells only where all four functionals prefer that by 8 kJ/mol or more, since exact exchange favours it. Other singlet molecules are restricted and untested. r²SCAN has no exact exchange, and usually puts barriers too low. Spin–orbit coupling is left out, but for the levels of free O, OH and halogen atoms, which are from separate first-order PBE0 runs in our DFT code.", "thermal_terms": "Ideal gases at 1 bar, of rigid rotors with unscaled harmonic vibrations, each in one conformer. The entropy of modes under about 100 cm⁻¹ is damped by Grimme's formula. All the methods share these terms.", "rates": "Transition-state theory from the free reactants over each saddle, with Eckart's tunnelling. That is in series with their meeting, as hard spheres 5 Å across, and with the products' parting, by detailed balance with such a meeting (or for a single product, with its falling apart at kT/h). They're forward rates, in the limit of high pressure, with any complex in a steady state. An error of 10 kJ/mol changes one eightfold at 300 °C. The shared entropies' error can be tenfold too, and isn't in the spread."}, "known_errors": ["Against measurements on small molecules, ωB97M-V missed three of our five marks. Its reaction enthalpies are off by 7 kJ/mol on average (8%) in 27 cases with no transition metal, which passed, and by 20 (24%) in 14 with one, which missed. Its 16 rates of abstraction are off threefold on average, which passed. Its 12 other rates are off twentyfold, and their changes between like cases by 106%, which missed. The worst are its only two of transition metals: Ti(NMe2)4 with NH3 is ten million times too slow, for no known reason, and Fe(CO)4 with H2, which changes spin, 20,000 times too fast. Its 20 activation energies are off by 7 kJ/mol (42%), which missed. In that order CCSD(T), which lacks that Ti case, is off by 6%, 16%, elevenfold, eightfold and 21%. Four more cases have no calculated rate. Nearly all the rates are of silanes and germanes, and none is of Mo, W, Ru, Rh or Ir, nor of an exchange between centres, a silylation, an addition to an oxo or a transfer of O.", "In 47 random cases with a rate, most of them small, a separate search from other random starts gave one over ten times higher in 1 (2%), by 300,000 times, and over ten times lower in 2.", "DFT refines only the potential's lowest saddle for a stage, unless that fails. "], "molecules": {"Ni(tmeda)Cl2": {"spin": "triplet", "reacting_bonds": ["Ni–Cl 2.21 Å, order 0.83"], "charges_e": ["Ni +0.28"], "dipole_D": 8.09, "symmetry_number": 2}, "HCOOH": {"spin": "singlet", "reacting_bonds": ["H–O 0.97 Å, order 0.95"], "dipole_D": 1.52, "symmetry_number": 1}, "Ni(tmeda)(HCOO)Cl": {"repeated": "So it was repeated in ωB97X-V, which gave any structure and vibrations here. ", "spin": "triplet", "reacting_bonds": ["Ni–O 2.07 Å, order 0.42; summed over that group's 2 donor atoms, 0.80"], "charges_e": ["Ni +0.31"], "dipole_D": 7.7, "symmetry_number": 1}, "HCl": {"spin": "singlet", "reacting_bonds": ["H–Cl 1.28 Å, order 0.99"], "dipole_D": 1.26, "symmetry_number": 1}}, "reaction_enthalpy_at_298_K_kJ_mol": {"ωB97M-V": 16.4, "PW6B95-D3(BJ)": 20.0, "PBE0-D3(BJ)": 27.7, "r²SCAN-D4": 16.1, "range": "11.6 kJ/mol, 58% of their mean size", "signs": "agree"}, "of_which_zero_point_kJ_mol": -14.2, "reaction_entropy_at_298_K_J_mol_K": -26.7, "ωB97M-V_reaction_free_energy_at_1_bar_kJ_mol": {"100 °C": 26.5, "200 °C": 29.0, "300 °C": 31.3, "400 °C": 33.5}, "paths": [{"whole_spin": "triplet", "tries": 176, "path": "The lowest found. A lower one may exist.", "stages": [{"saddle_between": "the reactants' complex and the products' complex, by descents on the potential, whose saddle is like this one", "imaginary_mode_cm-1": "88i", "enthalpy_over_the_free_reactants_at_298_K_kJ_mol": {"ωB97M-V": 4.3, "PW6B95-D3(BJ)": 4.5, "PBE0-D3(BJ)": 8.3, "r²SCAN-D4": -0.8, "range": "9.1 kJ/mol, of values near zero", "signs": "too near zero to tell"}, "of_which_zero_point_kJ_mol": -6.0, "entropy_at_298_K_J_mol_K": -182.4, "parting": ["Ni–Cl 2.83 Å, order 0.22", "H–O 1.66 Å, order 0.10"], "forming": ["Ni–O 2.03 Å, order 0.44; summed over that group's 2 donor atoms, 0.57", "H–Cl 1.33 Å, order 0.84"], "charge_on_the_first_reactants_atoms_e": 0.23, "spin_on_them": 1.95, "structure_Å": "Ni 0.00 0.00 0.00; C -2.01 -1.91 -1.01; H -1.31 -2.14 -1.81; H -1.74 -2.53 -0.14; H -3.04 -2.16 -1.33; N -1.93 -0.49 -0.63; C -2.92 -0.20 0.42; H -3.95 -0.38 0.04; H -2.81 0.84 0.75; H -2.73 -0.85 1.28; C -2.14 0.38 -1.80; H -2.96 0.00 -2.43; H -2.45 1.37 -1.43; C -0.87 0.52 -2.62; H -0.53 -0.47 -2.96; H -1.05 1.13 -3.53; N 0.22 1.10 -1.81; C 0.02 2.55 -1.63; H 0.04 3.06 -2.61; H -0.92 2.76 -1.11; H 0.82 2.94 -0.99; C 1.52 0.89 -2.45; H 2.32 1.23 -1.77; H 1.59 1.45 -3.40; H 1.66 -0.18 -2.65; Cl -0.11 -1.72 2.25; Cl -0.28 1.69 1.41; O 0.89 -1.59 -0.90; C 2.00 -1.71 -0.30; H 2.72 -2.45 -0.72; O 2.32 -1.06 0.72; H 1.10 -1.39 1.81"}], "lowest_complexes_found": [{"what": "the reactants' complex", "enthalpy_over_the_free_reactants_at_298_K_kJ_mol": {"ωB97M-V": -64.6, "PW6B95-D3(BJ)": -62.2, "PBE0-D3(BJ)": -61.5, "r²SCAN-D4": -64.7, "range": "3.2 kJ/mol, 5% of their mean size", "signs": "agree"}, "entropy_at_298_K_J_mol_K": -174.2, "parting": ["Ni–Cl 2.30 Å, order 0.64", "H–O 1.00 Å, order 0.85"], "forming": ["Ni–O 2.26 Å, order 0.21", "H–Cl 2.01 Å, order 0.17"], "charge_on_the_first_reactants_atoms_e": -0.05, "spin_on_them": 1.96}]}], "rates": {"°C": [100, 200, 300, 400], "log10_rate_constant_cm3_per_molecule_and_s": {"ωB97M-V": [-16.6, -16.3, -16.1, -15.9], "PW6B95-D3(BJ)": [-16.6, -16.3, -16.1, -15.9], "PBE0-D3(BJ)": [-17.2, -16.8, -16.5, -16.2], "r²SCAN-D4": [-15.9, -15.8, -15.6, -15.5], "range": [1.3, 1.0, 0.9, 0.7]}, "ωB97M-V_log10_chance_per_collision": [-7.1, -6.9, -6.7, -6.6], "ωB97M-V_limited_at_300_°C_by": "a saddle", "ωB97M-V_tunnelling_factor_at_the_highest_saddle": [1.0, 1.0, 1.0, 1.0]}, "run_times": ["search over shapes, conformers and spins, with the learned potential OrbMol-v2, 2 runs (27 to 30 atoms): 150 to 177 s each on 16 vCPUs (AMD EPYC).", "ωB97X-D3(BJ) relaxations and vibrations, and single points in four functionals, in PySCF, 2 runs (27 to 30 atoms): 5,583 to 13,966 s each on 16 vCPUs (AMD EPYC, Intel Xeon).", "search over shapes, conformers and spins, with the learned potential OrbMol-v2, 2 runs (2 to 5 atoms): 10 to 21 s each on 4 vCPUs (AMD EPYC).", "ωB97X-D3(BJ) relaxations and vibrations, and single points in four functionals, in PySCF, 2 runs (2 to 5 atoms): 8 to 63 s each on 4 vCPUs (AMD EPYC).", "search for a reaction's path, with the learned potential OrbMol-v2, 2 runs (32 atoms): 1,595 to 2,314 s each on 16 vCPUs (AMD EPYC).", "ωB97X-D3(BJ) saddle search and vibrations, and single points in four functionals, in PySCF (32 atoms): 7,598 s on 32 vCPUs (AMD EPYC).", "ωB97X-D3(BJ) relaxation of a complex, its vibrations, and single points in four functionals, in PySCF (32 atoms): 7,291 s on 32 vCPUs (AMD EPYC).", "ωB97X-V relaxations and vibrations, and single points in four functionals, in PySCF (30 atoms): 7,237 s on 32 vCPUs (AMD EPYC)."]}